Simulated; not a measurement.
{"formula": "Y(SeO3)2", "space_group": "P2_1/c", "property": "phonon spectrum", "method": {"name": "harmonic phonons by finite displacements in r²SCAN", "program": "The DFT code for the forces and phonopy 4.13 for the dynamical matrices, with our own scripts for the force constants, their interpolation and the sums", "known_error": "In our tests of r²SCAN on magnetic insulators, mostly with a U, the highest optical frequency at Γ, without any longitudinal shift, was typically 1% from the measured one and at worst 35% (17 crystals), and the entropy, which lacks the spins' part, up to 22% too low (4). Those tests had phonopy's usual interpolation, and not this one, which hasn't been tested against measurement. It's least sure for the softest sound waves, which it can make too stiff or too soft, and so for the displacements, above all in layers, chains or molecules."}, "notes": ["The force constants are from frozen waves at 8 distinct wavevectors, on a superlattice that is at least 13 Å across.", "The sums over the modes are given whether or not the crystal survives to each temperature, and leave out anharmonicity, thermal expansion and the spins' part.", "An instability between the calculated wavevectors could be missed, as could a weak one to a uniform strain.", "The Debye temperature is that of a Debye spectrum with the same mean frequency, and can lie far from the usual one, which rests on the sound waves.", "Wavevectors q are in the reciprocal axes of the conventional cell.", "The remaining notes are on the crystal's structure and ground state.", "r²SCAN can choose the wrong magnetic order, or give one to a crystal that really has none."], "caution": "Some of these results are doubtful; see the notes after them.", "structure": {"cell": {"a": 6.953, "b": 10.788, "c": 8.789, "beta": 127.39}, "sites": [["Y", "4e", 0.2455, 0.0894, 0.4918], ["Se", "4e", 0.1807, 0.7101, 0.9183], ["Se", "4e", 0.2781, 0.0896, 0.0873], ["O", "4e", 0.0004, 0.0969, 0.5902], ["O", "4e", 0.0266, 0.7579, 0.1821], ["O", "4e", 0.1217, 0.0835, 0.1748], ["O", "4e", 0.3939, 0.6047, 0.9649], ["O", "4e", 0.4262, 0.2243, 0.1581], ["O", "4e", 0.4921, 0.519, 0.6904]], "relaxed_in": "r²SCAN", "starting_structure": "a guess, made by putting other elements into another crystal's structure, and relaxing or resizing it with learned potentials"}, "values": {"has_imaginary_modes": false, "highest_frequency_cm-1": 845, "optical_frequencies_at_gamma_cm-1": [63, 70, 73, 77, 82, 83, 83, 91, 93, 94, 99, 106, 110, 113, 116, 118, 119, 125, 131, 136, 138, 140, 142, 147, 162, 163, 170, 170, 175, 176, 184, 188, 188, 197, 201, 206, 206, 208, 214, 216, 221, 225, 228, 232, 234, 236, 237, 238, 240, 252, 252, 278, 280, 293, 294, 298, 300, 323, 330, 331, 341, 345, 349, 355, 356, 362, 370, 373, 377, 399, 403, 405, 408, 420, 426, 426, 429, 492, 492, 498, 508, 660, 664, 702, 703, 714, 715, 722, 739, 768, 771, 777, 778, 779, 782, 792, 798, 802, 804, 805, 809, 815, 817, 838, 845], "frequencies_at_zone_boundary_cm-1": {"q = (0, 1/2, 0)": [37, 37, 42, 42, 62, 62, 77, 77, 91, 91, 94, 94, 96, 96, 107, 107, 115, 115, 123, 123, 128, 128, 134, 134, 139, 139, 153, 153, 160, 160, 172, 172, 182, 182, 190, 190, 199, 199, 208, 208, 218, 218, 222, 222, 228, 228, 235, 235, 236, 236, 247, 247, 253, 253, 280, 280, 293, 293, 298, 298, 331, 331, 335, 335, 346, 346, 357, 357, 368, 368, 373, 373, 401, 401, 408, 408, 423, 423, 428, 428, 495, 495, 514, 514, 662, 662, 702, 702, 717, 717, 732, 732, 769, 769, 777, 777, 788, 788, 800, 800, 802, 802, 813, 813, 817, 817, 841, 841], "q = (1/2, 0, 1/2)": [46, 46, 61, 61, 64, 64, 79, 79, 85, 85, 96, 96, 105, 105, 110, 110, 123, 123, 125, 125, 134, 134, 144, 144, 146, 146, 155, 155, 164, 164, 174, 174, 178, 178, 185, 185, 188, 188, 199, 199, 214, 214, 225, 225, 227, 227, 230, 230, 237, 237, 244, 244, 254, 254, 276, 276, 295, 295, 302, 302, 332, 332, 341, 341, 343, 343, 357, 357, 365, 365, 372, 372, 403, 403, 408, 408, 424, 424, 429, 429, 495, 495, 499, 499, 686, 686, 709, 709, 718, 718, 736, 736, 773, 773, 778, 778, 785, 785, 800, 800, 807, 807, 813, 813, 820, 820, 832, 832], "q = (0, 1/2, 1/2)": [47, 47, 50, 50, 75, 75, 82, 82, 87, 87, 91, 91, 105, 105, 109, 109, 116, 116, 129, 129, 131, 131, 135, 135, 142, 142, 150, 150, 157, 157, 171, 171, 183, 183, 184, 184, 199, 199, 200, 200, 208, 208, 213, 213, 221, 221, 226, 226, 244, 244, 249, 249, 259, 259, 268, 268, 293, 293, 298, 298, 331, 331, 332, 332, 354, 354, 357, 357, 374, 374, 377, 377, 403, 403, 407, 407, 433, 433, 434, 434, 495, 495, 500, 500, 660, 660, 712, 712, 714, 714, 739, 739, 773, 773, 778, 778, 788, 788, 790, 790, 798, 798, 820, 820, 820, 820, 838, 838], "q = (1/2, 1/2, 1/2)": [49, 49, 60, 60, 67, 67, 75, 75, 93, 93, 93, 93, 106, 106, 115, 115, 121, 121, 130, 130, 133, 133, 139, 139, 148, 148, 149, 149, 163, 163, 168, 168, 175, 175, 182, 182, 195, 195, 202, 202, 216, 216, 225, 225, 231, 231, 233, 233, 235, 235, 240, 240, 255, 255, 277, 277, 294, 294, 303, 303, 331, 331, 338, 338, 347, 347, 356, 356, 365, 365, 372, 372, 405, 405, 406, 406, 426, 426, 427, 427, 497, 497, 498, 498, 690, 690, 701, 701, 722, 722, 734, 734, 772, 772, 775, 775, 790, 790, 797, 797, 809, 809, 812, 812, 826, 826, 828, 828], "q = (0, 0, 1/2)": [50, 50, 55, 55, 71, 71, 80, 80, 83, 83, 99, 99, 101, 101, 110, 110, 112, 112, 118, 118, 129, 129, 139, 139, 150, 150, 153, 153, 166, 166, 171, 171, 173, 173, 187, 187, 197, 197, 202, 202, 206, 206, 217, 217, 219, 219, 227, 227, 241, 241, 250, 250, 258, 258, 267, 267, 295, 295, 298, 298, 327, 327, 337, 337, 349, 349, 363, 363, 369, 369, 379, 379, 404, 404, 408, 408, 431, 431, 436, 436, 494, 494, 500, 500, 660, 660, 708, 708, 718, 718, 742, 742, 772, 772, 778, 778, 783, 783, 792, 792, 805, 805, 812, 812, 821, 821, 839, 839], "q = (1/2, 0, 0)": [50, 61, 65, 66, 66, 74, 82, 82, 83, 97, 98, 100, 108, 110, 112, 118, 121, 122, 126, 127, 130, 134, 136, 136, 140, 144, 144, 155, 159, 159, 163, 170, 171, 176, 178, 188, 190, 198, 198, 203, 208, 212, 216, 216, 217, 224, 226, 235, 236, 237, 237, 248, 259, 266, 268, 270, 294, 297, 298, 301, 332, 333, 338, 344, 347, 352, 355, 364, 366, 370, 372, 376, 403, 404, 407, 410, 424, 434, 435, 437, 496, 496, 499, 501, 670, 686, 702, 707, 716, 734, 736, 759, 770, 777, 779, 782, 784, 787, 794, 796, 806, 807, 812, 816, 820, 820, 826, 829], "q = (1/2, 1/2, 0)": [58, 58, 70, 70, 74, 74, 84, 84, 93, 93, 98, 98, 104, 104, 108, 108, 117, 117, 124, 124, 134, 134, 137, 137, 144, 144, 156, 156, 158, 158, 168, 168, 172, 172, 182, 182, 191, 191, 196, 196, 212, 212, 221, 221, 221, 221, 227, 227, 238, 238, 244, 244, 262, 262, 270, 270, 293, 293, 301, 301, 333, 333, 339, 339, 351, 351, 361, 361, 367, 367, 374, 374, 404, 404, 408, 408, 429, 429, 435, 435, 498, 498, 499, 499, 676, 676, 708, 708, 723, 723, 746, 746, 773, 773, 782, 782, 789, 789, 791, 791, 803, 803, 818, 818, 823, 823, 825, 825]}, "dispersion_cm-1": {"(ζ, 0, 0)": {"ζ = 0": [0, 0, 0, 63, 70, 73, 77, 81, 83, 83, 91, 93, 94, 99, 106, 110, 113, "…", 809, 815, 817, 838, 845], "ζ = 1/4*": [37, 40, 60, 67, 68, 72, 76, 82, 89, 89, 95, 96, 99, 105, 106, "…", 812, 818, 820, 834, 839], "ζ = 1/2": [50, 61, 65, 65, 66, 74, 82, 82, 83, 97, 98, 100, 108, 110, 112, "…", 816, 820, 820, 826, 829]}, "(0, ζ, 0)": {"ζ = 0": [0, 0, 0, 63, 70, 73, 77, 81, 83, 83, 91, 93, 94, 99, 106, 110, 113, "…", 809, 815, 817, 838, 845], "ζ = 1/4*": [19, 22, 33, 55, 61, 76, 77, 78, 82, 92, 92, 93, 97, 98, 103, "…", 814, 817, 817, 838, 844], "ζ = 1/2": [37, 37, 42, 42, 62, 62, 77, 77, 91, 91, 94, 94, 96, 96, 107, 107, 115, 115, 123, 123, 128, 128, 134, 134, 139, 139, 153, 153, 160, 160, "…", 800, 800, 802, 802, 813, 813, 817, 817, 841, 841]}, "(0, 0, ζ)": {"ζ = 0": [0, 0, 0, 63, 70, 73, 77, 81, 83, 83, 91, 93, 94, 99, 106, 110, 113, "…", 809, 815, 817, 838, 845], "ζ = 1/4*": [26, 29, 43, 64, 69, 73, 81, 81, 83, 84, 94, 95, 103, 104, 106, "…", 814, 819, 819, 839, 842], "ζ = 1/2": [50, 50, 55, 55, 71, 71, 80, 80, 83, 83, 99, 99, 101, 101, 110, 110, 112, 112, 118, 118, 129, 129, 139, 139, 150, 150, 153, 153, 166, 166, "…", 792, 792, 805, 805, 812, 812, 821, 821, 839, 839]}}, "density_of_states": {"bin_width_cm-1": 50, "percent_of_modes": [1, 10, 13, 11, 13, 6, 6, 6, 7, 3, 1, 0, 0, 2, 5, 8, 7]}, "mean_frequency_cm-1": 353, "mean_frequency_by_element_cm-1": {"Y": 171, "Se": 256, "O": 416}, "debye_temperature_of_the_mean_frequency_K": 677, "widest_gap_cm-1": 144, "branch_groups": [{"branches": 56, "range_cm-1": [0, 281], "kinetic_energy_percent": {"O": 48, "Se": 31, "Y": 21}}, {"branches": 4, "range_cm-1": [292, 303], "kinetic_energy_percent": {"O": 91}}, {"branches": 12, "range_cm-1": [323, 379], "kinetic_energy_percent": {"O": 88, "Se": 11}}, {"branches": 4, "range_cm-1": [399, 411], "kinetic_energy_percent": {"O": 85, "Se": 13}}, {"branches": 4, "range_cm-1": [420, 437], "kinetic_energy_percent": {"O": 85, "Se": 13}}, {"branches": 4, "range_cm-1": [492, 515], "kinetic_energy_percent": {"O": 82, "Se": 17}}, {"branches": 2, "range_cm-1": [659, 691], "kinetic_energy_percent": {"O": 84, "Se": 16}}, {"branches": 6, "range_cm-1": [700, 759], "kinetic_energy_percent": {"O": 85, "Se": 15}}, {"branches": 16, "range_cm-1": [768, 845], "kinetic_energy_percent": {"O": 87, "Se": 13}}], "zero_point_energy_meV_per_atom": 65.7, "vibrational_free_energy_meV_per_atom": {"50 K": 65, "100 K": 63, "200 K": 52, "298 K": 33, "600 K": -61, "1000 K": -242}, "vibrational_entropy_J_per_K_mol_atoms": {"50 K": 1.9, "100 K": 6.4, "200 K": 15.1, "298 K": 22.1, "600 K": 37.0, "1000 K": 49.1}, "isochoric_heat_capacity_J_per_K_mol_atoms": {"50 K": 3.9, "100 K": 9.4, "200 K": 15.7, "298 K": 19.1, "600 K": 23.0, "1000 K": 24.2}, "isochoric_specific_heat_at_298_K_J_per_g_K": 0.501, "mean_on_site_force_constant_N_per_m": {"Y": 184, "Se": 549, "O": 221}, "rms_displacement_along_one_axis_at_298_K_Å": {"Y": 0.084, "Se": 0.089, "O": 0.116}, "rms_displacement_along_one_axis_at_0_K_Å": {"Y": 0.038, "Se": 0.039, "O": 0.064}, "rms_displacement_by_axis_at_298_K_Å": {"Y": {"a": 0.073, "b": 0.082, "c": 0.087}, "Se": {"a": 0.09, "b": 0.086, "c": 0.092}, "O": {"a": 0.114, "b": 0.115, "c": 0.121}}}, "ground_state": {"method": "r²SCAN", "program": "dft", "energy_above_hull_meV_per_atom": 86, "magnetic_order": "antiferromagnetic"}, "notes_on_the_results": {"notes": ["For the interpolation, each force constant is shared among its pair's periodic images, with weights that fall as the seventh power of their distance, and the shares are then adjusted to meet Born and Huang's conditions of rotational invariance and zero stress. That leaves the modes at the superlattice's own wavevectors as they were calculated.", "No Born charges could be had, so the LO–TO splitting is left out near Γ, and the top of each band of modes may be too low. So may the highest frequency, and any gap between the bands may be too wide or not be real.", "The zone's boundary is listed only where a wave doubles the cell. The softest mode there has 48% of its kinetic energy on Se, 28% on O and 24% on Y, and moves the atoms mostly along c.", "The forces are those of its calculated antiferromagnetic order at 0 K.", "The dispersion's lines are in the reciprocal axes of the conventional cell, and run from Γ up to the wave that doubles the primitive cell. A point with * is interpolated, which is least sure for the lowest branches, and can make a real mode imaginary, or an imaginary one real. Without the LO–TO splitting, its longitudinal modes may be too low at ζ = 0, and any interpolated point is less sure. Only the lowest and the highest modes are listed, and … stands for the rest.", "The remaining notes are on the crystal's structure and ground state.", "Where a spin is spread over several atoms, as here, the gap in r²SCAN was typically about half of HSE06's in our tests."]}, "run_times": {"this_property": ["r²SCAN single point, 247 runs (spin-polarised): from 48 s (36 atoms, 96 k-points) to 11 min (72 atoms, 48 k-points) on 16 vCPUs, summing to 11 h.", "PBEsol single point (36 atoms, 20 k-points, spin-polarised): 27 s on 4 vCPUs (AMD EPYC).", "PBEsol single point, 2 runs (36 atoms, spin-polarised): 28 s (90 k-points) and 47 s (96 k-points) on 16 vCPUs.", "PBEsol relaxation (36 atoms, 48 k-points, spin-polarised, 8 steps): 4.0 min on 16 vCPUs (Intel Xeon).", "PBEsol single point with band energies, 3 runs (36 atoms, 90 k-points, spin-polarised): from 45 s (bands at 39 k-points) to 99 s (bands at 102 k-points) on 16 vCPUs, summing to 4.0 min.", "phonopy, phonon spectrum and thermal properties from given force constants (36 atoms): 3 s on 4 vCPUs (AMD EPYC).", "phonopy, phonon spectrum and thermal properties from given force constants (36 atoms): 9 s on 1 vCPU (Intel Xeon).", "phonopy, phonon density of states from given force constants (36 atoms): 2 s on 1 vCPU (Intel Xeon).", "phonopy, phonon dispersion from given force constants (36 atoms): 1 s on 1 vCPU (Intel Xeon).", "Together these used 183 vCPU-hours."]}}